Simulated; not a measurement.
{"series": "The 180° wall on (10-10), the zigzag inversion boundary IDB*, in AlN alloyed with Mg and Si in the ratio 1:1, in arrangement 1", "what_changes": "the share of its Al that is replaced", "about": "These values are gathered from the members' own records, and the series may have further members that aren't given here. A pair of members is compared in the methods that have both. The methods disagree on it if two put it in opposite orders, each by more than any stated margin, and it's otherwise too close to tell if one is within that margin. Signs are counted likewise. A percentage is null where the mean size is within the margin. Agreement between methods doesn't show that they're right.", "quantities": [{"quantity": "the wall's energy, in mJ/m²", "methods_and_checks": ["Plane-wave PAW DFT at 0 K in the DFT code. The structures are r²SCAN+rVV10's, and the other methods are single points on those, scaled to their own lattices. No directly measured wall energy was found to check these against."], "members": [{"member": "16.7%", "r²SCAN+rVV10": 265.0, "r²SCAN": 253.0, "PBEsol": 258.0, "LDA": 271.0, "HSE06": 256.0}, {"member": "33.3%", "r²SCAN+rVV10": 223.0, "r²SCAN": 213.0, "PBEsol": 218.0, "LDA": 230.0, "HSE06": 214.0}, {"member": "50.0%", "r²SCAN+rVV10": 226.0, "r²SCAN": 215.0, "PBEsol": 220.0, "LDA": 233.0, "HSE06": 216.0}], "agreement": {"margin": 10.0, "all methods": {"on_each_member's_sign": {"agree": 3, "disagree": 0}, "on_each_pair's_order": {"agree": 2, "disagree": 0, "too_close_to_tell": 1}}, "r²SCAN against r²SCAN+rVV10": {"on_each_member's_sign": {"agree": 3, "disagree": 0}, "on_each_pair's_order": {"agree": 2, "disagree": 0, "too_close_to_tell": 1}, "mean_difference": -11.0, "mean_absolute_difference_as_percent_of_the_mean_size": 4.6, "mean_absolute_difference_in_changes_between_members_as_percent_of_their_mean_size": 4.8}, "PBEsol against r²SCAN+rVV10": {"on_each_member's_sign": {"agree": 3, "disagree": 0}, "on_each_pair's_order": {"agree": 2, "disagree": 0, "too_close_to_tell": 1}, "mean_difference": -6.0, "mean_absolute_difference_as_percent_of_the_mean_size": 2.5, "mean_absolute_difference_in_changes_between_members_as_percent_of_their_mean_size": 4.8}, "LDA against r²SCAN+rVV10": {"on_each_member's_sign": {"agree": 3, "disagree": 0}, "on_each_pair's_order": {"agree": 2, "disagree": 0, "too_close_to_tell": 1}, "mean_difference": 6.67, "mean_absolute_difference_as_percent_of_the_mean_size": 2.8, "mean_absolute_difference_in_changes_between_members_as_percent_of_their_mean_size": 2.4}, "HSE06 against r²SCAN+rVV10": {"on_each_member's_sign": {"agree": 3, "disagree": 0}, "on_each_pair's_order": {"agree": 2, "disagree": 0, "too_close_to_tell": 1}, "mean_difference": -9.33, "mean_absolute_difference_as_percent_of_the_mean_size": 3.9, "mean_absolute_difference_in_changes_between_members_as_percent_of_their_mean_size": 2.4}}}, {"quantity": "the mean barrier to one step of the wall, in mJ/m²", "methods_and_checks": ["Plane-wave PAW DFT at 0 K in the DFT code. The structures are r²SCAN+rVV10's, and the other methods are single points on those, scaled to their own lattices. These barriers are for a periodic cell, and none has been checked against a measurement. In AlN eight defects' effects on one changed by 100% of their mean size, on average, in a cell of twice the area. The wall was held flat, so that all the rows of atoms in one plane reverse together. A wall that moves row by row meets lower barriers."], "members": [{"member": "16.7%", "r²SCAN+rVV10": 535.0, "r²SCAN": 534.0, "PBEsol": 485.0, "LDA": 507.0, "HSE06": 528.0}, {"member": "33.3%", "r²SCAN+rVV10": 602.0, "r²SCAN": 602.0, "PBEsol": 547.0, "LDA": 571.0, "HSE06": 599.0}, {"member": "50.0%", "r²SCAN+rVV10": 504.0, "r²SCAN": 506.0, "PBEsol": 464.0, "LDA": 479.0, "HSE06": 505.0}], "agreement": {"margin": 10.0, "all methods": {"on_each_member's_sign": {"agree": 3, "disagree": 0}, "on_each_pair's_order": {"agree": 3, "disagree": 0}}, "r²SCAN against r²SCAN+rVV10": {"on_each_member's_sign": {"agree": 3, "disagree": 0}, "on_each_pair's_order": {"agree": 3, "disagree": 0}, "mean_difference": 0.333, "mean_absolute_difference_as_percent_of_the_mean_size": 0.2, "mean_absolute_difference_in_changes_between_members_as_percent_of_their_mean_size": 3.1}, "PBEsol against r²SCAN+rVV10": {"on_each_member's_sign": {"agree": 3, "disagree": 0}, "on_each_pair's_order": {"agree": 3, "disagree": 0}, "mean_difference": -48.3, "mean_absolute_difference_as_percent_of_the_mean_size": 8.8, "mean_absolute_difference_in_changes_between_members_as_percent_of_their_mean_size": 15.3}, "LDA against r²SCAN+rVV10": {"on_each_member's_sign": {"agree": 3, "disagree": 0}, "on_each_pair's_order": {"agree": 3, "disagree": 0}, "mean_difference": -28.0, "mean_absolute_difference_as_percent_of_the_mean_size": 5.1, "mean_absolute_difference_in_changes_between_members_as_percent_of_their_mean_size": 6.1}, "HSE06 against r²SCAN+rVV10": {"on_each_member's_sign": {"agree": 3, "disagree": 0}, "on_each_pair's_order": {"agree": 3, "disagree": 0}, "mean_difference": -3.0, "mean_absolute_difference_as_percent_of_the_mean_size": 0.7, "mean_absolute_difference_in_changes_between_members_as_percent_of_their_mean_size": 8.2}}}]}